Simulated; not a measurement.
{"series": "Adsorption of CCTBA on Si(111)", "what_changes": "how the surface is ended", "about": "These values are gathered from the members' own records, and the series may have further members that aren't given here. A pair of members is compared in the methods that have both. The methods disagree on it if two put it in opposite orders, each by more than any stated margin, and it's otherwise too close to tell if one is within that margin. Signs are counted likewise. A percentage is null where the mean size is within the margin. Agreement between methods doesn't show that they're right.", "quantities": [{"quantity": "adsorption energy, in eV", "methods_and_checks": ["Plane-wave PAW DFT, with one adsorbate in a periodic slab's cell. A learned potential proposed the poses, r²SCAN+rVV10 relaxed the best, and the other functionals took its lowest structure, which they relaxed again on metals and left as it was elsewhere, so another form may be lower in them. Each value is for the lowest structure found in which the adsorbate stays whole, counted from the clean slab and the free adsorbate, and is negative for binding. A member that reacted in every start, or in effect in its lowest structure, is missing. Reactions weren't searched for and no barrier was calculated, so a member with no remark on a lower product may be only metastable too. Members can also differ in their cell, as each one's coverage shows, and unlike surfaces in their slab's thickness and in how fully they're ended."], "members": [{"member": "Si(111), with one CH₃ on each top Si atom", "note": "0.9 per nm²; no bond to the surface; its class is unchecked against measurements", "r²SCAN+rVV10": -0.72, "rev-vdW-DF2": -0.65, "RPBE-D3": -0.64, "HSE06-D3": -0.73, "ωB97M-V": -0.81}, {"member": "Si(111), with one Cl on each top Si atom", "note": "0.9 per nm²; no bond to the surface; its class is unchecked against measurements", "r²SCAN+rVV10": -0.72, "rev-vdW-DF2": -0.65, "RPBE-D3": -0.65, "HSE06-D3": -0.77, "ωB97M-V": -0.81}, {"member": "Si(111), with one H on each top Si atom", "note": "0.9 per nm²; no bond to the surface; its class is unchecked against measurements", "r²SCAN+rVV10": -0.65, "rev-vdW-DF2": -0.65, "RPBE-D3": -0.66, "HSE06-D3": -0.84, "ωB97M-V": -0.81}], "agreement": {"margin": 0.05, "all methods": {"on_each_member's_sign": {"agree": 3, "disagree": 0}, "on_each_pair's_order": {"agree": 0, "disagree": 2, "too_close_to_tell": 1}}, "rev-vdW-DF2 against r²SCAN+rVV10": {"on_each_member's_sign": {"agree": 3, "disagree": 0}, "on_each_pair's_order": {"agree": 0, "disagree": 0, "too_close_to_tell": 3}, "mean_difference": 0.0467, "mean_absolute_difference_as_percent_of_the_mean_size": 6.7, "mean_absolute_difference_in_changes_between_members_as_percent_of_their_mean_size": null}, "RPBE-D3 against r²SCAN+rVV10": {"on_each_member's_sign": {"agree": 3, "disagree": 0}, "on_each_pair's_order": {"agree": 0, "disagree": 0, "too_close_to_tell": 3}, "mean_difference": 0.0467, "mean_absolute_difference_as_percent_of_the_mean_size": 7.7, "mean_absolute_difference_in_changes_between_members_as_percent_of_their_mean_size": null}, "HSE06-D3 against r²SCAN+rVV10": {"on_each_member's_sign": {"agree": 3, "disagree": 0}, "on_each_pair's_order": {"agree": 0, "disagree": 2, "too_close_to_tell": 1}, "mean_difference": -0.0833, "mean_absolute_difference_as_percent_of_the_mean_size": 12.0, "mean_absolute_difference_in_changes_between_members_as_percent_of_their_mean_size": null}, "ωB97M-V against r²SCAN+rVV10": {"on_each_member's_sign": {"agree": 3, "disagree": 0}, "on_each_pair's_order": {"agree": 0, "disagree": 0, "too_close_to_tell": 3}, "mean_difference": -0.113, "mean_absolute_difference_as_percent_of_the_mean_size": 16.3, "mean_absolute_difference_in_changes_between_members_as_percent_of_their_mean_size": null}}}]}